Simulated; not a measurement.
{"material": "Fm-3m CoSi₂(111) on P-3m1 CaO₂H₂(0001)", "family": "metals on semiconductors and insulators", "design": {"substrate": "CaO2H2", "film": "CoSi2", "fit": 1}, "method": "One abrupt interface between two stoichiometric slabs in vacuum, at 0 K, with the film strained to the substrate. Indices are on the axes of each space group's standard setting. Each crystal was relaxed beforehand in r²SCAN+rVV10 in VASP. The learned potential PET-MAD ranked its faces and endings, and with D3 chose the arrangement, and but for magnetic metals and some other magnets set the film's thinning and inner displacements and each slab's far face, which DFT holds as they are. r²SCAN+rVV10 in our DFT code (PAW, 480 eV, dipole correction) relaxed up to 6 Å on each side of the interface, and the same atoms of each slab alone, for up to three pairs of endings. The values are those of the pair with the highest work of separation less the cost of its two cuts, which is the potential's less what the bare slabs gain in DFT. Band edges are those of the unstrained bulk crystals in HSE06, plus any spin–orbit shift from r²SCAN in VASP, lined up by the atoms' potentials in each slab's middle, and followed to the interface along any field there.", "check_against_measurements": {"summary": "The barriers were compared with published measurements on 249 pairs, whatever face was measured and with a pair's two barriers related by its measured gap, and were 0.45 eV off for electrons and 0.53 for holes (root mean square), with the largest misses on wide gaps. Their differences between two substrates under one metal beat predicting none, though for electrons only narrowly without the gaps of over 5 eV, but those between two metals on one substrate didn't: they were 0.44 eV off against 0.38, though 70% of those measured at 0.2 eV or more had the right sign. The works were compared with those of 62 pairs, mostly from liquid drops on ceramics or glass and then raised by 28% (the median by which the solid metals' calculated surface energies exceed their liquids' measured surface tensions), and were 0.76 J/m² too high on average, most of all on nitrides, SiC and diamond, and their differences were worse than predicting none (1.04 against 0.54 J/m²). The dipole is unchecked. Where two metals' barriers were calculated to differ by 0.65 eV or more, the measured difference was typically a third of that, so a ranking of metals is the calculation's, and may not hold in real contacts. The 25 electron barriers that were calculated at 0.6 eV or less, with 1.5 eV or more for holes, were 0.5 eV too low on average. About a fifth of the library was added after this comparison: most of its magnets, ordered alloys and semimetals, every crystal of over 24 atoms, and those with Pr, Nd or a noble gas. Eleven electron barriers with those metals, seven of them Cr's, were then 0.77 eV off, or 0.43 without Cr on BN, which was 2.2 eV too low. Three more were stopped unfinished.", "properties": {"electron barrier": {"bar": "missed, with an error in a change of substrate of 0.63 eV, against a bar of 0.40 and 1.31 for predicting no change", "least_change_taken_as_resolved": "0.65 eV"}, "hole barrier": {"bar": "missed, with an error in a change of substrate of 0.80 eV, against a bar of 0.40 and 1.71 for predicting no change", "least_change_taken_as_resolved": "0.8 eV"}}, "failed": {"a barrier's change between two metals on one substrate": "an error of 0.44 eV, against a bar of 0.40 and 0.38 for predicting no change", "work of separation": "an error in a change of 1.04 J/m², against a bar of 0.45 and 0.54 for predicting no change"}}, "known_limit": "Against measurements of liquid metals on crystals with a gap, this method's works of separation did worse than predicting no change. They are those of ideal, clean faces, and can be many times the measured ones, above all on diamond, SiC and nitrides.", "warnings": ["Nothing tests how far the two crystals would react in time, or whether this interface could be grown. Other faces, endings or oxygen contents can give very different values."], "substrate": {"formula": "CaO2H2", "space_group": "P-3m1", "lattice_lengths_A": [3.573, 3.573, 4.729], "face": "(0001)", "cells_in_the_ending": 1, "outer_planes_before_relaxing": "H, O at 1.0 Å, Ca at 2.1 Å", "on_the_relaxed_bare_face": "each element's outermost atom lies at a depth of 0.0 Å for H, 1.0 Å for O and 2.1 Å for Ca", "hse06_gap_eV": 6.14, "r2scan_rvv10_gap_without_spin_orbit_coupling_eV": 4.93, "spin_orbit_coupling_included": false, "bare_ionisation_energy_eV": 5.88, "bare_electron_affinity_eV": -0.27}, "film": {"formula": "CoSi2", "space_group": "Fm-3m", "lattice_lengths_A": [5.308, 5.308, 5.308], "face": "(111)", "cells_in_the_ending": 1, "outer_planes_before_relaxing": "Si, Co at 0.8 Å, Si at 1.5 Å", "on_the_relaxed_bare_face": "each element's outermost atom lies at a depth of 0.0 Å for Si and 0.8 Å for Co", "note": "The lattice lengths are the unstrained crystal's, and the bare levels the strained film's.", "bare_work_function_eV": 4.9}, "fit": "1 cell of CoSi₂(111) on 1 of CaO₂H₂(0001), with [1-10] along [11-20], in 11.1 Å² and 32 atoms; the film is strained by −4.8% and −4.8% in the plane and +4.5% along its normal", "values": {"electron_barrier_eV": 4.46, "hole_barrier_eV": 1.68, "work_of_separation_J_per_m2": 0.37, "shortest_distance_across_A": 2.85, "interface_dipole_eV": 0.7}, "standard_errors": {}, "definitions": {"electron_barrier_eV": "The substrate's conduction edge less the Fermi level.", "hole_barrier_eV": "The Fermi level less the substrate's valence edge.", "work_of_separation_J_per_m2": "The energy to part the interface into two relaxed slabs, with the film still strained.", "shortest_distance_across_A": "The shortest distance between an atom of the substrate and one of the film.", "interface_dipole_eV": "How far joining raises the film's levels against the substrate's, from where a common vacuum level puts them."}, "search": ["the learned potential PET-MAD, with D3's dispersion, relaxed 32 placings, and has a work of separation of 0.47 J/m² for this one", "CaO₂H₂ ends, before relaxing and in one cell of its face, in H, O at 1.0 Å, Ca at 2.1 Å", "CoSi₂ ends, before relaxing and in one cell of its face, in Si, Co at 0.8 Å, Si at 1.5 Å"], "other_endings": [], "bonding": "shortest distance across 2.85 Å (Si–H, the film's atom first); contacts within 1.17 times their covalent radii and 0.7 Å of both atoms' shortest: none", "structure": {"cell_A": [[3.573, 0.0, 0.0], [-1.786, 3.094, 0.0], [0.0, 0.0, 44.8]], "symbols": "H O Ca O H H O Ca O H H O Ca O H H O Ca O H Si Co Si Si Co Si Si Co Si Si Co Si", "substrate_atoms": 20, "positions_from_the_learned_potential_A": [[1.79, 1.02, 6.58], [1.79, 1.02, 7.54], [-1.78, 3.09, 8.68], [0.01, 2.05, 9.83], [0.0, 2.05, 10.79], [1.78, 1.03, 11.37], [1.79, 1.03, 12.33], [0.0, 0.0, 13.48], [-0.0, 2.06, 14.63], [-0.0, 2.06, 15.59], [1.79, 1.03, 16.09], [1.79, 1.03, 17.06], [0.0, 0.0, 18.21], [-0.0, 2.06, 19.36], [-0.01, 2.07, 20.32], [1.78, 1.04, 20.9], [1.79, 1.03, 21.86], [0.0, 0.0, 23.03], [0.0, 2.07, 24.13], [-0.01, 2.06, 25.08], [0.01, 2.04, 38.22], [1.8, 3.07, 37.5], [1.8, 1.01, 36.6], [-1.77, 3.07, 35.17], [1.8, 1.01, 34.3], [0.01, 2.04, 33.42], [1.8, 1.01, 31.99], [0.01, 2.04, 31.11], [-1.77, 3.07, 30.24], [0.01, 2.04, 28.81], [1.8, 3.07, 27.92], [1.8, 1.01, 27.23]], "relaxed_positions_A": [[1.79, 1.02, 6.58], [1.79, 1.02, 7.54], [-1.78, 3.09, 8.68], [0.01, 2.05, 9.83], [0.0, 2.05, 10.79], [1.78, 1.03, 11.37], [1.79, 1.03, 12.33], [0.0, 0.0, 13.48], [0.0, 2.06, 14.63], [0.0, 2.06, 15.59], [1.79, 1.03, 16.09], [1.79, 1.03, 17.06], [0.0, 0.0, 18.21], [0.0, 2.06, 19.36], [-0.0, 2.06, 20.32], [1.79, 1.03, 20.88], [1.79, 1.03, 21.85], [0.0, -0.0, 22.99], [0.0, 2.06, 24.12], [0.0, 2.06, 25.08], [0.03, 2.03, 38.26], [1.81, 3.06, 37.55], [1.81, 1.0, 36.65], [-1.76, 3.06, 35.22], [1.81, 1.0, 34.35], [0.03, 2.03, 33.47], [1.8, 1.01, 32.04], [0.01, 2.04, 31.1], [-1.77, 3.07, 30.18], [0.01, 2.05, 28.77], [1.79, 3.08, 27.85], [1.79, 1.02, 27.06]], "largest_force_eV_per_A": 0.046}, "run_times": ["structure search with the learned potential PET-MAD and D3 (32 atoms): 84 s on 16 vCPUs (AMD EPYC).", "r²SCAN+rVV10 potentials and edges of a bulk crystal in our DFT code (5 atoms): 5 s on 16 vCPUs (AMD EPYC).", "HSE06 band edges of a bulk crystal in our DFT code (5 atoms): 4 s on 16 vCPUs (AMD EPYC).", "r²SCAN+rVV10 relaxation of a slab in our DFT code, 3 runs (12 to 32 atoms): 33 to 206 s each on 16 vCPUs (AMD EPYC, Intel Xeon).", "r²SCAN+rVV10 single point of a slab in our DFT code, 3 runs (12 to 32 atoms): 19 to 49 s each on 16 vCPUs (Intel Xeon)."]}